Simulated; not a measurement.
{"series": "Single impacts of Cl on bare Ru(0001), along the normal, aimed at a point 0.1 Å from the highest Ru atom", "what_changes": "the impact's energy", "about": "These values are gathered from the members' own records, and the series may have further members that aren't given here. A pair of members is compared in the methods that have both. The methods disagree on it if two put it in opposite orders, each by more than any stated margin, and it's otherwise too close to tell if one is within that margin. Signs are counted likewise. A percentage is null where the mean size is within the margin. Agreement between methods doesn't show that they're right.", "quantities": [{"quantity": "the share of its energy that the projectile takes away, in %", "methods_and_checks": ["Each value is from one trajectory of a neutral atom into a slab at rest, by Born–Oppenheimer dynamics in VASP in the functional that is named. It hasn't been checked against measurements. The periodic cells are small, which can change what leaves and the damage. Such cells were tested against much larger ones with Ar, on a learned potential. Where either cell lost an atom off its top, both lost as many in about 70%. The counts of broken bonds differed by 28% of their mean. Bonds are judged by distance."], "members": [{"member": "5 eV", "note": "In r²SCAN: The Cl stays, and once relaxed lies 2.0 Å above the host's top, bonded to 3 Ru (2.49 to 2.52 Å). Nothing leaves within 409 fs. Once relaxed, the slab's remaining atoms are within 0.1 Å of their places, and no bond between them is broken or new.", "r²SCAN": 0.0}, {"member": "25 eV", "note": "In r²SCAN: The Cl is reflected, and keeps 5.48 eV (21.9% of its energy). Nothing else leaves within 704 fs. No bond is left broken or new. Its own record lists a doubt.", "r²SCAN": 21.9}]}, {"quantity": "the projectile's greatest depth beneath the host's highest atom, in Å", "methods_and_checks": ["Each value is from one trajectory of a neutral atom into a slab at rest, by Born–Oppenheimer dynamics in VASP in the functional that is named. It hasn't been checked against measurements."], "members": [{"member": "5 eV", "r²SCAN": -1.61}, {"member": "25 eV", "note": "Its own record lists a doubt.", "r²SCAN": -1.3}]}, {"quantity": "the greatest kinetic energy of any of the slab's atoms, in eV", "methods_and_checks": ["Each value is from one trajectory of a neutral atom into a slab at rest, by Born–Oppenheimer dynamics in VASP in the functional that is named. It hasn't been checked against measurements."], "members": [{"member": "5 eV", "r²SCAN": 4.75}, {"member": "25 eV", "note": "Its own record lists a doubt.", "r²SCAN": 17.82}]}, {"quantity": "the potential energy at the step with the greatest force on the projectile, in eV", "methods_and_checks": ["Single points in VASP on structures from one r²SCAN trajectory for each member, counted from the slab at rest and the projectile far away. All the methods share those structures, and what an impact leaves is partly chance, so their agreement doesn't make a jump between members a trend. No such energy has been checked against a measurement."], "members": [{"member": "5 eV", "r²SCAN": 3.16, "r²SCAN+rVV10": 2.95, "PBEsol": 2.59, "RPBE": 3.85}, {"member": "25 eV", "note": "Its own record lists a doubt.", "r²SCAN": 18.45, "r²SCAN+rVV10": 18.23, "PBEsol": 17.69, "RPBE": 19.25}], "agreement": {"margin": 0.2, "all methods": {"on_each_member's_sign": {"agree": 2, "disagree": 0}, "on_each_pair's_order": {"agree": 1, "disagree": 0}}, "r²SCAN+rVV10 against r²SCAN": {"on_each_member's_sign": {"agree": 2, "disagree": 0}, "on_each_pair's_order": {"agree": 1, "disagree": 0}, "mean_difference": -0.215, "mean_absolute_difference_as_percent_of_the_mean_size": 2.0, "mean_absolute_difference_in_changes_between_members_as_percent_of_their_mean_size": 0.1}, "PBEsol against r²SCAN": {"on_each_member's_sign": {"agree": 2, "disagree": 0}, "on_each_pair's_order": {"agree": 1, "disagree": 0}, "mean_difference": -0.665, "mean_absolute_difference_as_percent_of_the_mean_size": 6.2, "mean_absolute_difference_in_changes_between_members_as_percent_of_their_mean_size": 1.2}, "RPBE against r²SCAN": {"on_each_member's_sign": {"agree": 2, "disagree": 0}, "on_each_pair's_order": {"agree": 1, "disagree": 0}, "mean_difference": 0.745, "mean_absolute_difference_as_percent_of_the_mean_size": 6.9, "mean_absolute_difference_in_changes_between_members_as_percent_of_their_mean_size": 0.7}}}]}